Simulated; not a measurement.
{"series": "Paramagnetic pairs with P on a site of In in zinc-blende InP, at the charge 0", "what_changes": "its partner (a small v is a vacancy)", "about": "These values are gathered from the members' own records, and the series may have further members that aren't given here. A pair of members is compared in the methods that have both. The methods disagree on it if two put it in opposite orders, each by more than any stated margin, and it's otherwise too close to tell if one is within that margin. Signs are counted likewise. A percentage is null where the mean size is within the margin. Agreement between methods doesn't show that they're right.", "quantities": [{"quantity": "the principal hyperfine coupling of ¹¹⁵In, for the shell and along the axis where it's largest in HSE06, in MHz", "methods_and_checks": ["These are calculated by DFT in VASP, in HSE06, a dielectric-dependent PBE0, r²SCAN and PBEsol, all at HSE06's static structure, with no spin–orbit coupling. Even in the hybrids, a small isotropic part can be off by tens of per cent or more for that reason, as each record's tests on radicals show. Each cell has one k-point. For the same spin density a coupling goes as 1/S. Against measured couplings, HSE06's median error in size was 7% for nuclei other than transition-metal guests' own, which passed our check, and 39% for those, which missed it: d³ and d⁵ ions were too small, and the d⁷ and d⁸ ions of Co, Ni and Cu too large."], "members": [{"member": "Be_In, S = 1/2", "note": "In PBEsol this coupling differs between the one k-point and a mesh by 22% of the larger.", "HSE06": 81.8, "DD-PBE0": 93.2, "r²SCAN": 76.8, "PBEsol": 107.0}, {"member": "C_P, S = 1/2", "note": "In PBEsol this coupling differs between the one k-point and a mesh by 20% of the larger.", "HSE06": 338.0, "DD-PBE0": 337.0, "r²SCAN": 356.0, "PBEsol": 328.0}, {"member": "Cd_In, S = 1/2", "note": "In PBEsol this coupling differs between the one k-point and a mesh by 20% of the larger.", "HSE06": 148.0, "DD-PBE0": 154.0, "r²SCAN": 155.0, "PBEsol": 159.0}, {"member": "Mg_In, S = 1/2", "note": "In PBEsol this coupling differs between the one k-point and a mesh by 20% of the larger.", "HSE06": 149.0, "DD-PBE0": 154.0, "r²SCAN": 155.0, "PBEsol": 159.0}, {"member": "v_In, S = 1/2", "note": "perhaps not the lowest state", "HSE06": -104.0, "DD-PBE0": -92.5, "r²SCAN": -88.4, "PBEsol": -74.1}], "agreement": {"margin": 1.0, "all methods": {"on_each_member's_sign": {"agree": 5, "disagree": 0}, "on_each_pair's_order": {"agree": 9, "disagree": 0, "too_close_to_tell": 1}}, "DD-PBE0 against HSE06": {"on_each_member's_sign": {"agree": 5, "disagree": 0}, "on_each_pair's_order": {"agree": 9, "disagree": 0, "too_close_to_tell": 1}, "mean_difference": 6.58, "mean_absolute_difference_as_percent_of_the_mean_size": 4.3, "mean_absolute_difference_in_changes_between_members_as_percent_of_their_mean_size": 3.3}, "r²SCAN against HSE06": {"on_each_member's_sign": {"agree": 5, "disagree": 0}, "on_each_pair's_order": {"agree": 9, "disagree": 0, "too_close_to_tell": 1}, "mean_difference": 8.32, "mean_absolute_difference_as_percent_of_the_mean_size": 6.3, "mean_absolute_difference_in_changes_between_members_as_percent_of_their_mean_size": 5.8}, "PBEsol against HSE06": {"on_each_member's_sign": {"agree": 5, "disagree": 0}, "on_each_pair's_order": {"agree": 9, "disagree": 0, "too_close_to_tell": 1}, "mean_difference": 13.2, "mean_absolute_difference_as_percent_of_the_mean_size": 10.5, "mean_absolute_difference_in_changes_between_members_as_percent_of_their_mean_size": 10.0}}}, {"quantity": "the principal hyperfine coupling of ³¹P, for the shell and along the axis where it's largest in HSE06, in MHz", "methods_and_checks": ["These are calculated by DFT in VASP, in HSE06, a dielectric-dependent PBE0, r²SCAN and PBEsol, all at HSE06's static structure, with no spin–orbit coupling. Even in the hybrids, a small isotropic part can be off by tens of per cent or more for that reason, as each record's tests on radicals show. Each cell has one k-point. For the same spin density a coupling goes as 1/S. Against measured couplings, HSE06's median error in size was 7% for nuclei other than transition-metal guests' own, which passed our check, and 39% for those, which missed it: d³ and d⁵ ions were too small, and the d⁷ and d⁸ ions of Co, Ni and Cu too large."], "members": [{"member": "Be_In, S = 1/2", "HSE06": 2051.0, "DD-PBE0": 2002.0, "r²SCAN": 2106.0, "PBEsol": 1927.0}, {"member": "C_P, S = 1/2", "HSE06": 2389.0, "DD-PBE0": 2216.0, "r²SCAN": 2331.0, "PBEsol": 1974.0}, {"member": "Cd_In, S = 1/2", "HSE06": 2174.0, "DD-PBE0": 2112.0, "r²SCAN": 2214.0, "PBEsol": 2000.0}, {"member": "Mg_In, S = 1/2", "HSE06": 2215.0, "DD-PBE0": 2156.0, "r²SCAN": 2257.0, "PBEsol": 2045.0}, {"member": "v_In, S = 1/2", "note": "perhaps not the lowest state", "HSE06": 763.0, "DD-PBE0": 670.0, "r²SCAN": 822.0, "PBEsol": 596.0}], "agreement": {"margin": 1.0, "all methods": {"on_each_member's_sign": {"agree": 5, "disagree": 0}, "on_each_pair's_order": {"agree": 8, "disagree": 2}}, "DD-PBE0 against HSE06": {"on_each_member's_sign": {"agree": 5, "disagree": 0}, "on_each_pair's_order": {"agree": 10, "disagree": 0}, "mean_difference": -87.2, "mean_absolute_difference_as_percent_of_the_mean_size": 4.5, "mean_absolute_difference_in_changes_between_members_as_percent_of_their_mean_size": 8.3}, "r²SCAN against HSE06": {"on_each_member's_sign": {"agree": 5, "disagree": 0}, "on_each_pair's_order": {"agree": 10, "disagree": 0}, "mean_difference": 27.6, "mean_absolute_difference_as_percent_of_the_mean_size": 2.6, "mean_absolute_difference_in_changes_between_members_as_percent_of_their_mean_size": 7.3}, "PBEsol against HSE06": {"on_each_member's_sign": {"agree": 5, "disagree": 0}, "on_each_pair's_order": {"agree": 8, "disagree": 2}, "mean_difference": -210.0, "mean_absolute_difference_as_percent_of_the_mean_size": 10.9, "mean_absolute_difference_in_changes_between_members_as_percent_of_their_mean_size": 17.2}}}]}